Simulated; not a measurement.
{"reaction": "RhF6 + Al(C2H5)3 → Rh(C2H5)F5 + Al(C2H5)2F", "what": "Exchange of ligands in the gas: F on Rh changes places with C2H5 on the Al of Al(C2H5)3.", "about": "One reaction of two uncharged molecules in the gas. The first is a precursor for atomic layer or chemical vapour deposition, a fragment of one or the product of its earlier exchanges, and the other a co-reactant, etchant, by-product or radical that it may meet. Such reactions run where doses overlap, and are only analogues of those on a surface. The reaction was listed by rule, so the same pair may react faster in another way, and its molecules may never have been made. Each is taken as a monomer, though some, such as BH3 and many of Al's, dimerise. Formulas show which atoms are joined, and no multiple bonds.", "method": {"program": "PySCF 2.15.1, in Gaussian basis sets with density fitting. Elements beyond Kr have scalar-relativistic core potentials, and lighter ones no relativity.", "search": "The learned potential OrbMol-v2 searched each molecule's shapes, conformers and spins. It sought the path from random guesses with the bonds half made, and by drawing the free molecules together, and followed each saddle down on both sides. Isomers of one complex are taken to interconvert freely.", "structures": "The lowest few forms of each molecule and the lowest path's saddles were relaxed in ωB97X-D3(BJ), in def2-TZVP with def2-SVP on C and H. So were that path's intermediates, and the reactants' complex and the deepest one where the potential binds them by over 34 kJ/mol, in one whole spin. That functional also gave the harmonic vibrations (by finite differences), the dipoles, the Mayer bond orders and the Hirshfeld charges, whose free atoms are spherical, spin-restricted Hartree–Fock ones.", "energies": "Single points on those structures in def2-TZVPD, with no counterpoise correction. ωB97M-V is the main method, and each molecule has the spin that is lowest in it. Open shells are unrestricted, and so is a singlet saddle, pair's complex or molecule with a partly filled d shell, where ωB97X-D3(BJ) finds that lower. Those states were tested for stability only in that functional, from which the others start. The d⁰ molecules of Cr, Ru and Os were tested too, unless a doubt says otherwise, but are taken as open shells only where all four functionals prefer that by 8 kJ/mol or more, since exact exchange favours it. Other singlet molecules are restricted and untested. r²SCAN has no exact exchange, and usually puts barriers too low. Spin–orbit coupling is left out, but for the levels of free O, OH and halogen atoms, which are from separate first-order PBE0 runs in our DFT code.", "CCSD(T)": "On restricted Hartree–Fock orbitals with a frozen core, in def2-TZVPP, plus MP2's change on going to def2-QZVPP. It isn't extrapolated to a complete basis. Transition metals' outer s and p shells, and the d shells of Ga to Br and In to I, are correlated in these valence bases with no counterpoise correction, which overbinds their saddles and complexes (by up to 26 kJ/mol, or 39%, in a few tests in MP2).", "thermal_terms": "Ideal gases at 1 bar, of rigid rotors with unscaled harmonic vibrations, each in one conformer. The entropy of modes under about 100 cm⁻¹ is damped by Grimme's formula. All the methods share these terms."}, "known_errors": ["Against measurements on small molecules, ωB97M-V missed three of our five marks. Its reaction enthalpies are off by 7 kJ/mol on average (8%) in 27 cases with no transition metal, which passed, and by 20 (24%) in 14 with one, which missed. Its 16 rates of abstraction are off threefold on average, which passed. Its 12 other rates are off twentyfold, and their changes between like cases by 106%, which missed. The worst are its only two of transition metals: Ti(NMe2)4 with NH3 is ten million times too slow, for no known reason, and Fe(CO)4 with H2, which changes spin, 20,000 times too fast. Its 20 activation energies are off by 7 kJ/mol (42%), which missed. In that order CCSD(T), which lacks that Ti case, is off by 6%, 16%, elevenfold, eightfold and 21%. Four more cases have no calculated rate. Nearly all the rates are of silanes and germanes, and none is of Mo, W, Ru, Rh or Ir, nor of an exchange between centres, a silylation, an addition to an oxo or a transfer of O.", "In 47 random cases with a rate, most of them small, a separate search from other random starts gave one over ten times higher in 1 (2%), by 300,000 times, and over ten times lower in 2.", "DFT refines only the potential's lowest saddle for a stage, unless that fails. "], "caution": "Some of these results are doubtful; see the notes after them.", "molecules": {"RhF6": {"spin": "quartet", "reacting_bonds": ["Rh–F 1.81 Å, order 0.90"], "charges_e": ["Rh +1.05"], "dipole_D": 0.0, "symmetry_number": 24}, "Al(C2H5)3": {"spin": "singlet", "reacting_bonds": ["Al–C 1.96 Å, order 1.03"], "charges_e": ["Al +0.57"], "dipole_D": 0.0, "symmetry_number": 3}, "Rh(C2H5)F5": {"spin": "quartet", "reacting_bonds": ["Rh–C 2.31 Å, order 0.56"], "charges_e": ["Rh +0.84"], "dipole_D": 7.26, "symmetry_number": 1}, "Al(C2H5)2F": {"spin": "singlet", "reacting_bonds": ["Al–F 1.67 Å, order 1.06"], "charges_e": ["Al +0.63"], "dipole_D": 1.93, "symmetry_number": 1}}, "reaction_enthalpy_at_298_K_kJ_mol": {"ωB97M-V": -352.2, "PW6B95-D3(BJ)": -337.6, "PBE0-D3(BJ)": -311.4, "r²SCAN-D4": -266.9, "CCSD(T)": -342.5, "range": "85.3 kJ/mol, 26% of their mean size", "signs": "agree"}, "of_which_zero_point_kJ_mol": -3.4, "reaction_entropy_at_298_K_J_mol_K": 46.7, "ωB97M-V_reaction_free_energy_at_1_bar_kJ_mol": {"100 °C": -369.6, "200 °C": -374.3, "300 °C": -379.2, "400 °C": -384.1}, "paths": [{"whole_spin": "quartet", "tries": 432, "path": "The lowest found, which DFT didn't confirm whole, so it has no rate. A lower one may exist.", "stages": [{"no_saddle_in_DFT": "The potential has one between the reactants' complex and the products' complex. DFT converged no saddle from it.", "electronic_energy_of_the_potentials_saddle_over_the_free_reactants_kJ_mol": {"ωB97M-V": -259.0, "PW6B95-D3(BJ)": -278.0, "PBE0-D3(BJ)": -245.3, "r²SCAN-D4": -206.8, "range": "71.2 kJ/mol, 29% of their mean size", "signs": "agree"}}], "lowest_complexes_found": [{"what": "an intermediate that of the reacting bonds has only the old Rh–F and the new Al–F, off the path that was found", "enthalpy_over_the_free_reactants_at_298_K_kJ_mol": {"ωB97M-V": -617.0, "PW6B95-D3(BJ)": -594.4, "PBE0-D3(BJ)": -538.8, "r²SCAN-D4": -460.4, "range": "156.6 kJ/mol, 28% of their mean size", "signs": "agree"}, "entropy_at_298_K_J_mol_K": -142.3, "parting": ["Rh–F 2.12 Å, order 0.34", "Al–C 2.56 Å, order 0.36"], "forming": ["Rh–C 4.30 Å, order 0.00", "Al–F 1.81 Å, order 0.62"], "other_bonds_between_the_two": ["F–Al 1.84 Å, order 0.57", "F–Al 1.84 Å, order 0.57"], "charge_on_the_first_reactants_atoms_e": -0.61, "spin_on_them": 1.05}]}], "doubts": ["Some of these results are doubtful; see the notes after them."], "notes_on_the_results": {"caution": ["No doublet minimum was found for Rh(C2H5)F5. In ωB97X-D3(BJ) every such start rearranged, the best to a form at least 249 kJ/mol lower, in which a new C–F bond has formed and a ligand has left the Rh. So the values below are for a high-lying quartet, and not for what the pair would really form."], "doubts": ["In ωB97X-D3(BJ) Rh(C2H5)F5 has a doublet form at least 249 kJ/mol lower, in which a new C–F bond has formed and a ligand has left the Rh, so it may not last.", "At 100 °C and 1 bar a complex's free energy in ωB97M-V is 194 kJ/mol under both the free reactants' and the products'. So once collisions have cooled it the pair can be held there."]}, "run_times": ["search over shapes, conformers and spins, with the learned potential OrbMol-v2, 4 runs (7 to 22 atoms): 31 to 98 s each on 4 vCPUs (AMD EPYC, Intel Xeon).", "ωB97X-D3(BJ) relaxations and vibrations, and single points in four functionals, in PySCF (7 atoms): 8,030 s on 16 vCPUs (AMD EPYC).", "ωB97X-D3(BJ) relaxations and vibrations, and single points in four functionals, in PySCF, 3 runs (13 to 22 atoms): 487 to 2,834 s each on 8 vCPUs (AMD EPYC, Intel Xeon).", "search for a reaction's path, with the learned potential OrbMol-v2, 2 runs (29 atoms): 2,362 to 3,411 s each on 16 vCPUs (AMD EPYC).", "ωB97X-D3(BJ) saddle search and vibrations, and single points in four functionals, in PySCF (29 atoms): 51,591 s on 16 vCPUs (AMD EPYC).", "ωB97X-D3(BJ) relaxation of a complex, in PySCF (29 atoms): 5,821 s on 16 vCPUs (AMD EPYC).", "ωB97X-D3(BJ) relaxation of a complex, its vibrations, and single points in four functionals, in PySCF (29 atoms): 18,964 s on 16 vCPUs (AMD EPYC).", "CCSD(T) in a triple-zeta basis, and MP2 in that and a quadruple-zeta one, in PySCF, 2 runs (7 to 16 atoms): 998 to 4,445 s each on 16 vCPUs (AMD EPYC).", "CCSD(T) in a triple-zeta basis, and MP2 in that and a quadruple-zeta one, in PySCF, 2 runs (13 to 22 atoms): 1,993 to 17,009 s each on 32 vCPUs (AMD EPYC)."]}